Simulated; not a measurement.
{"formula": "FrK4F5", "space_group": "C2/m", "property": "phonon spectrum", "method": {"name": "harmonic phonons by finite displacements in r²SCAN", "program": "The DFT code for the forces and phonopy 4.13 for the interpolation, with our own scripts for the force constants and sums", "known_error": "In our tests of r²SCAN on insulators without moments, the highest optical frequency at Γ, without any longitudinal shift, was typically 1.3% from the measured one (91 crystals) and the entropy at 298 K 1.2% (62), with nine in ten within about 6 and 4%, but one soft polar mode was 30% too low."}, "notes": ["The force constants are from frozen waves at 6 distinct wavevectors, on a superlattice that is at least 7 Å across.", "The LO–TO splitting is from Born charges and ε∞ found by perturbation theory with r²SCAN.", "The optical frequencies at Γ are without the shift of the longitudinal modes.", "On a superlattice under 10 Å across the displacements may be off by 5% or more, since it has few of the long waves on which they rest.", "The sums over the modes are given whether or not the crystal survives to each temperature, and leave out anharmonicity and thermal expansion.", "An instability between the calculated wavevectors could be missed, as could a weak one to a uniform strain.", "The Debye temperature is that of a Debye spectrum with the same mean frequency, and can lie far from the usual one, which rests on the sound waves.", "The dispersion's lines are in the reciprocal axes of the conventional cell, and run from Γ up to the wave that doubles the primitive cell. A point with * is interpolated, which is least sure for the lowest branches, and can make a real mode imaginary. At ζ = 0 the longitudinal modes have their shift for that direction. On a superlattice under 10 Å across, a low mode with * can be off by half or more, as one was in our test of HfVGe.", "Wavevectors q are in the reciprocal axes of the conventional cell.", "The vibrations are calculated without spin–orbit coupling, which can shift them with such heavy atoms.", "The remaining notes are on the crystal's structure and ground state.", "Nearly all the compounds of Fr from which the hull is built are copies of like elements' compounds, so a missing competing phase is likelier than usual.", "The gap of a halide in r²SCAN is typically 25 to 35% too narrow, by our tests.", "With spin–orbit coupling a gap in r²SCAN is usually too narrow, so it needn't be nearer the real one than the gap without."], "structure": {"cell": {"a": 12.834, "b": 3.895, "c": 9.562, "beta": 119.22}, "sites": [["Fr", "2a", 0, 0, 0], ["K", "4i", 0.2, 0, 0.7882], ["K", "4i", 0.4021, 0, 0.5948], ["F", "2c", 0, 0, 0.5], ["F", "4i", 0.2077, 0, 0.3209], ["F", "4i", 0.3863, 0, 0.1191]], "relaxed_in": "r²SCAN", "starting_structure": "a guess, made by putting other elements into another crystal's structure, with its cell estimated from like compounds, by learned potentials and a fit to DFT's volumes"}, "values": {"has_imaginary_modes": false, "highest_frequency_cm-1": 313, "optical_frequencies_at_gamma_cm-1": [48, 65, 74, 87, 97, 103, 104, 106, 115, 128, 133, 137, 140, 146, 151, 162, 169, 170, 181, 191, 198, 199, 206, 231, 233, 239, 265], "highest_longitudinal_frequency_at_gamma_cm-1": 313, "frequencies_at_zone_boundary_cm-1": {"q = (0, 0, 1/2)": [28, 31, 45, 53, 55, 74, 78, 91, 98, 100, 106, 120, 132, 139, 143, 144, 151, 152, 165, 169, 173, 185, 190, 199, 206, 211, 216, 250, 273, 309], "q = (1, 0, 0)": [33, 35, 48, 71, 76, 76, 84, 88, 91, 94, 97, 118, 120, 121, 141, 144, 147, 149, 154, 167, 170, 182, 193, 200, 201, 206, 249, 265, 267, 300], "q = (1, 0, 1/2)": [36, 36, 40, 63, 73, 74, 85, 90, 95, 99, 101, 107, 114, 121, 138, 141, 144, 159, 163, 170, 178, 185, 194, 200, 206, 220, 223, 258, 266, 300], "q = (1/2, 1/2, 0)": [41, 45, 65, 89, 93, 97, 99, 106, 113, 117, 121, 133, 134, 145, 149, 149, 155, 160, 164, 164, 170, 182, 185, 197, 197, 206, 222, 232, 241, 256], "q = (1/2, 1/2, 1/2)": [44, 46, 67, 92, 93, 101, 103, 107, 110, 113, 120, 130, 134, 144, 145, 152, 153, 158, 164, 168, 170, 184, 186, 197, 206, 210, 215, 226, 234, 262]}, "dispersion_cm-1": {"(ζ, 0, 0)": {"ζ = 0": [0, 0, 0, 48, 66, 75, 87, 97, 103, 104, 115, 120, 128, 133, 137, 140, 146, 151, 169, 170, 174, 184, 198, 199, 206, 216, 231, 235, 265, 312], "ζ = 1/2*": [26, 29, 44, 54, 69, 71, 87, 93, 95, 99, 100, 116, 126, 139, 139, 145, 146, 149, 156, 169, 178, 182, 190, 199, 206, 208, 239, 247, 271, 307], "ζ = 1": [33, 35, 48, 71, 76, 76, 84, 88, 91, 94, 97, 118, 120, 121, 141, 144, 147, 149, 154, 167, 170, 182, 193, 200, 201, 206, 249, 265, 267, 300]}, "(0, ζ, 0)": {"ζ = 0": [0, 0, 0, 50, 65, 74, 87, 98, 103, 104, 106, 115, 128, 133, 140, 144, 146, 151, 162, 170, 180, 181, 191, 198, 206, 231, 233, 239, 265, 301], "ζ = 1/2*": [45, 45, 65, 89, 96, 98, 103, 104, 111, 114, 123, 124, 138, 144, 148, 149, 155, 162, 162, 169, 172, 177, 186, 197, 204, 206, 216, 231, 244, 255], "ζ = 1": [33, 35, 48, 71, 76, 76, 84, 88, 91, 94, 97, 118, 120, 121, 141, 144, 147, 149, 154, 167, 170, 182, 193, 200, 201, 206, 249, 265, 267, 300]}, "(0, 0, ζ)": {"ζ = 0": [0, 0, 0, 48, 65, 76, 87, 97, 103, 104, 115, 119, 128, 134, 137, 146, 151, 153, 162, 169, 170, 186, 198, 199, 206, 213, 231, 239, 265, 312], "ζ = 1/4*": [18, 20, 35, 47, 60, 75, 82, 99, 101, 102, 105, 118, 133, 138, 142, 144, 148, 153, 162, 169, 172, 187, 192, 199, 206, 212, 222, 246, 269, 310], "ζ = 1/2": [28, 31, 45, 53, 55, 74, 78, 91, 98, 100, 106, 120, 132, 139, 143, 144, 151, 152, 165, 169, 173, 185, 190, 199, 206, 211, 216, 250, 273, 309]}}, "density_of_states": {"bin_width_cm-1": 20, "percent_of_modes": [0, 3, 6, 5, 11, 12, 10, 14, 10, 9, 8, 5, 4, 3, 1, 0]}, "mean_frequency_cm-1": 146, "mean_frequency_by_element_cm-1": {"Fr": 54, "K": 130, "F": 176}, "debye_temperature_of_the_mean_frequency_K": 279, "widest_gap_cm-1": 0, "zero_point_energy_meV_per_atom": 27.1, "vibrational_free_energy_meV_per_atom": {"50 K": 26, "100 K": 21, "200 K": -1, "298 K": -34, "600 K": -180, "1000 K": -433}, "vibrational_entropy_J_per_K_mol_atoms": {"50 K": 4.7, "100 K": 13.8, "200 K": 27.9, "298 K": 37.1, "600 K": 54.2, "1000 K": 66.8}, "isochoric_heat_capacity_J_per_K_mol_atoms": {"50 K": 8.7, "100 K": 17.3, "200 K": 22.5, "298 K": 23.8, "600 K": 24.6, "1000 K": 24.8}, "isochoric_specific_heat_at_298_K_J_per_g_K": 0.501, "mean_on_site_force_constant_N_per_m": {"Fr": 52, "K": 44, "F": 38}, "rms_displacement_along_one_axis_at_298_K_Å": {"Fr": 0.132, "K": 0.135, "F": 0.147}, "rms_displacement_along_one_axis_at_0_K_Å": {"Fr": 0.041, "K": 0.062, "F": 0.076}, "rms_displacement_by_axis_at_298_K_Å": {"Fr": {"a": 0.142, "b": 0.122, "c": 0.134}, "K": {"a": 0.132, "b": 0.131, "c": 0.138}, "F": {"a": 0.144, "b": 0.141, "c": 0.147}}}, "ground_state": {"method": "r²SCAN", "program": "dft", "energy_above_hull_meV_per_atom": 29, "magnetic_order": "none"}, "notes_on_the_results": {"notes": ["The zone's boundary is listed only where a wave doubles the cell. The softest mode there has 86% of its kinetic energy on Fr, and moves the atoms mostly along b. Fr moves furthest.", "The spectrum has no gap wider than 6 cm⁻¹."]}, "run_times": {"this_property": ["r²SCAN single point, 91 runs: from 36 s (10 atoms, 64 k-points) to 2.4 min (20 atoms, 32 k-points) on 4 vCPUs (Intel Xeon), summing to 2.2 h.", "r²SCAN DFPT permittivity and Born charges with their ground state (10 atoms, 48 k-points, 96-point k-mesh for the field's response in a reduced basis, 160-point k-mesh for the sum of the electric susceptibility): 2.9 min on 16 vCPUs (Intel Xeon).", "phonopy, phonon spectrum and thermal properties from given force constants (10 atoms): 4 s on 4 vCPUs (Intel Xeon).", "phonopy, phonon density of states from given force constants (10 atoms): 3 s on 4 vCPUs (Intel Xeon).", "phonopy, phonon dispersion from given force constants (10 atoms): 1 s on 4 vCPUs (Intel Xeon).", "Together these used 9.6 vCPU-hours."]}}